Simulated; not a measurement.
{"reaction": "Ir(acac)(CO)2 + SiH(CH3)3 → IrH(CO)2 + Si(CH3)3(OC(CH3)(CHC(CH3)(O)))", "what": "Exchange of ligands in the gas: acac on Ir changes places with H on the Si of SiH(CH3)3.", "abbreviations": {"acac": "acetylacetonate, C5H7O2"}, "about": "One reaction of two uncharged molecules in the gas. The first is a precursor for atomic layer or chemical vapour deposition, a fragment of one or the product of its earlier exchanges, and the other a co-reactant, etchant, by-product or radical that it may meet. Such reactions run where doses overlap, and are only analogues of those on a surface. The reaction was listed by rule, so the same pair may react faster in another way, and its molecules may never have been made. Each is taken as a monomer, though some, such as BH3 and many of Al's, dimerise. Formulas show which atoms are joined, and no multiple bonds.", "method": {"program": "PySCF 2.15.1, in Gaussian basis sets with density fitting. Elements beyond Kr have scalar-relativistic core potentials, and lighter ones no relativity.", "search": "The learned potential OrbMol-v2 searched each molecule's shapes, conformers and spins. It sought the path from random guesses with the bonds half made, and by drawing the free molecules together, and followed each saddle down on both sides. Isomers of one complex are taken to interconvert freely.", "structures": "The lowest few forms of each molecule and the lowest path's saddles were relaxed in ωB97X-D3(BJ), in def2-TZVP with def2-SVP on C and H. So were that path's intermediates, and the reactants' complex and the deepest one where the potential binds them by over 34 kJ/mol, in one whole spin. That functional also gave the harmonic vibrations (by finite differences), the dipoles, the Mayer bond orders and the Hirshfeld charges, whose free atoms are spherical, spin-restricted Hartree–Fock ones.", "energies": "Single points on those structures in def2-TZVPD, with no counterpoise correction. ωB97M-V is the main method, and each molecule has the spin that is lowest in it. Open shells are unrestricted, and so is a singlet saddle, pair's complex or molecule with a partly filled d shell, where ωB97X-D3(BJ) finds that lower. Those states were tested for stability only in that functional, from which the others start. The d⁰ molecules of Cr, Ru and Os were tested too, unless a doubt says otherwise, but are taken as open shells only where all four functionals prefer that by 8 kJ/mol or more, since exact exchange favours it. Other singlet molecules are restricted and untested. r²SCAN has no exact exchange, and usually puts barriers too low. Spin–orbit coupling is left out, but for the levels of free O, OH and halogen atoms, which are from separate first-order PBE0 runs in our DFT code.", "thermal_terms": "Ideal gases at 1 bar, of rigid rotors with unscaled harmonic vibrations, each in one conformer. The entropy of modes under about 100 cm⁻¹ is damped by Grimme's formula. All the methods share these terms.", "rates": "Transition-state theory from the free reactants over each saddle, with Eckart's tunnelling. That is in series with their meeting, as hard spheres 5 Å across, and with the products' parting, by detailed balance with such a meeting (or for a single product, with its falling apart at kT/h). They're forward rates, in the limit of high pressure, with any complex in a steady state. An error of 10 kJ/mol changes one eightfold at 300 °C. The shared entropies' error can be tenfold too, and isn't in the spread."}, "known_errors": ["Against measurements on small molecules, ωB97M-V missed three of our five marks. Its reaction enthalpies are off by 7 kJ/mol on average (8%) in 27 cases with no transition metal, which passed, and by 20 (24%) in 14 with one, which missed. Its 16 rates of abstraction are off threefold on average, which passed. Its 12 other rates are off twentyfold, and their changes between like cases by 106%, which missed. The worst are its only two of transition metals: Ti(NMe2)4 with NH3 is ten million times too slow, for no known reason, and Fe(CO)4 with H2, which changes spin, 20,000 times too fast. Its 20 activation energies are off by 7 kJ/mol (42%), which missed. In that order CCSD(T), which lacks that Ti case, is off by 6%, 16%, elevenfold, eightfold and 21%. Four more cases have no calculated rate. Nearly all the rates are of silanes and germanes, and none is of Mo, W, Ru, Rh or Ir, nor of an exchange between centres, a silylation, an addition to an oxo or a transfer of O.", "In 47 random cases with a rate, most of them small, a separate search from other random starts gave one over ten times higher in 1 (2%), by 300,000 times, and over ten times lower in 2.", "DFT refines only the potential's lowest saddle for a stage, unless that fails. "], "molecules": {"Ir(acac)(CO)2": {"spin": "singlet", "reacting_bonds": ["Ir–O 2.04 Å, order 0.47; summed over that group's 2 donor atoms, 0.94"], "charges_e": ["Ir +0.09"], "dipole_D": 4.24, "symmetry_number": 2}, "SiH(CH3)3": {"spin": "singlet", "reacting_bonds": ["Si–H 1.49 Å, order 0.94"], "charges_e": ["Si +0.36"], "dipole_D": 0.64, "symmetry_number": 3}, "IrH(CO)2": {"spin": "singlet", "reacting_bonds": ["Ir–H 1.54 Å, order 0.97"], "charges_e": ["Ir -0.01"], "dipole_D": 1.49, "symmetry_number": 1}, "Si(CH3)3(OC(CH3)(CHC(CH3)(O)))": {"spin": "singlet", "reacting_bonds": ["Si–O 1.68 Å, order 1.01"], "charges_e": ["Si +0.45"], "dipole_D": 4.16, "symmetry_number": 1}}, "reaction_enthalpy_at_298_K_kJ_mol": {"ωB97M-V": 130.0, "PW6B95-D3(BJ)": 130.1, "PBE0-D3(BJ)": 135.6, "r²SCAN-D4": 145.3, "range": "15.3 kJ/mol, 11% of their mean size", "signs": "agree"}, "of_which_zero_point_kJ_mol": -6.1, "reaction_entropy_at_298_K_J_mol_K": 47.9, "ωB97M-V_reaction_free_energy_at_1_bar_kJ_mol": {"100 °C": 112.5, "200 °C": 108.2, "300 °C": 103.9, "400 °C": 99.6}, "paths": [{"whole_spin": "singlet", "tries": 152, "path": "The lowest found. A lower one may exist.", "stages": [{"saddle_between": "the reactants' complex and an intermediate that of the reacting bonds has only the old Ir–O and the new Ir–H, by descents on the potential, whose saddle is like this one", "imaginary_mode_cm-1": "147i", "enthalpy_over_the_free_reactants_at_298_K_kJ_mol": {"ωB97M-V": 62.6, "PW6B95-D3(BJ)": 72.7, "PBE0-D3(BJ)": 63.7, "r²SCAN-D4": 65.5, "range": "10.1 kJ/mol, 15% of their mean size", "signs": "agree"}, "of_which_zero_point_kJ_mol": 0.8, "entropy_at_298_K_J_mol_K": -171.5, "parting": ["Ir–O 2.07 Å, order 0.43; summed over that group's 2 donor atoms, 0.68", "Si–H 1.64 Å, order 0.63"], "forming": ["Ir–H 1.71 Å, order 0.35", "Si–O 3.16 Å, order 0.00"], "other_bonds_between_the_two": ["Ir–Si 2.76 Å, order 0.25"], "charge_on_the_first_reactants_atoms_e": -0.06, "structure_Å": "Ir 0.00 0.00 0.00; C 0.81 -4.07 1.30; H 0.86 -4.44 0.27; H 1.84 -3.96 1.67; H 0.28 -4.79 1.94; C 0.15 -2.71 1.30; O 0.72 -1.87 0.52; C -0.95 -2.48 2.14; H -1.31 -3.33 2.71; C -1.56 -1.23 2.39; C -2.64 -1.14 3.43; H -2.29 -0.52 4.27; H -3.52 -0.64 3.00; H -2.94 -2.13 3.82; O -1.25 -0.13 1.84; C -0.36 -0.67 -1.72; O -0.51 -1.08 -2.78; C -0.64 1.67 -0.48; O -1.04 2.70 -0.75; C 3.34 1.88 1.60; H 3.74 2.30 2.54; H 3.26 2.70 0.87; H 4.07 1.15 1.22; Si 1.67 1.09 1.91; H 1.56 0.62 0.35; C 1.90 -0.34 3.09; H 2.39 0.02 4.01; H 0.95 -0.82 3.36; H 2.54 -1.11 2.63; C 0.50 2.40 2.55; H 0.91 2.81 3.49; H -0.50 2.00 2.74; H 0.42 3.23 1.83"}, {"saddle_between": "an intermediate that of the reacting bonds has only the old Ir–O and the new Ir–H and the products' complex, by descents on the potential, whose saddle is like this one", "imaginary_mode_cm-1": "117i", "enthalpy_over_the_free_reactants_at_298_K_kJ_mol": {"ωB97M-V": 93.6, "PW6B95-D3(BJ)": 101.7, "PBE0-D3(BJ)": 100.9, "r²SCAN-D4": 97.9, "range": "8.1 kJ/mol, 8% of their mean size", "signs": "agree"}, "of_which_zero_point_kJ_mol": 2.1, "entropy_at_298_K_J_mol_K": -182.3, "parting": ["Ir–O 2.25 Å, order 0.13; summed over that group's 2 donor atoms, 0.32", "Si–H 3.08 Å, order 0.00"], "forming": ["Ir–H 1.64 Å, order 0.86", "Si–O 1.87 Å, order 0.62"], "other_bonds_between_the_two": ["Ir–Si 2.61 Å, order 0.53"], "charge_on_the_first_reactants_atoms_e": 0.03, "structure_Å": "Ir 0.00 0.00 0.00; C 1.35 -4.28 0.92; H 1.53 -4.47 -0.15; H 2.24 -4.56 1.51; H 0.51 -4.90 1.27; C 1.03 -2.82 1.14; O 1.02 -2.06 0.16; C 0.75 -2.40 2.50; H 0.67 -3.19 3.25; C 0.63 -1.11 2.92; C 0.41 -0.81 4.38; H 1.34 -0.40 4.81; H -0.38 -0.06 4.52; H 0.14 -1.73 4.93; O 0.77 -0.08 2.11; C 1.62 0.79 -0.75; O 2.54 1.26 -1.22; C -1.15 0.89 -1.08; O -1.91 1.46 -1.73; C -1.70 1.42 2.69; H -1.84 2.04 3.60; H -1.94 0.38 2.93; H -2.42 1.76 1.93; Si 0.04 1.64 2.03; H -1.37 -0.69 0.58; C 0.07 3.16 0.91; H -0.71 3.14 0.13; H -0.10 4.05 1.55; H 1.05 3.30 0.42; C 1.24 2.28 3.34; H 0.99 3.32 3.60; H 2.27 2.28 2.93; H 1.27 1.70 4.27"}], "lowest_complexes_found": [{"what": "an intermediate that of the reacting bonds has only the old Ir–O and the new Ir–H", "enthalpy_over_the_free_reactants_at_298_K_kJ_mol": {"ωB97M-V": -40.7, "PW6B95-D3(BJ)": -20.9, "PBE0-D3(BJ)": -32.7, "r²SCAN-D4": -33.5, "range": "19.8 kJ/mol, 62% of their mean size", "signs": "agree"}, "entropy_at_298_K_J_mol_K": -164.1, "parting": ["Ir–O 2.07 Å, order 0.42; summed over that group's 2 donor atoms, 0.69", "Si–H 2.70 Å, order 0.06"], "forming": ["Ir–H 1.61 Å, order 0.83", "Si–O 3.00 Å, order 0.00; summed over that group's 2 donor atoms, 0.04"], "other_bonds_between_the_two": ["Ir–Si 2.37 Å, order 0.86"], "charge_on_the_first_reactants_atoms_e": 0.09}]}], "rates": {"°C": [100, 200, 300, 400], "log10_rate_constant_cm3_per_molecule_and_s": {"ωB97M-V": [-29.1, -26.2, -24.3, -23.0], "PW6B95-D3(BJ)": [-30.3, -27.1, -25.1, -23.6], "PBE0-D3(BJ)": [-30.1, -27.0, -25.0, -23.5], "r²SCAN-D4": [-29.7, -26.7, -24.7, -23.3], "range": [1.2, 0.9, 0.8, 0.6]}, "ωB97M-V_log10_chance_per_collision": [-19.6, -16.7, -14.9, -13.5], "ωB97M-V_limited_at_300_°C_by": "a saddle", "ωB97M-V_tunnelling_factor_at_the_highest_saddle": [1.0, 1.0, 1.0, 1.0]}, "run_times": ["search over shapes, conformers and spins, with the learned potential OrbMol-v2, 3 runs (6 to 19 atoms): 17 to 107 s each on 4 vCPUs (AMD EPYC, Intel Xeon).", "ωB97X-D3(BJ) relaxations and vibrations, and single points in four functionals, in PySCF, 2 runs (6 to 19 atoms): 769 to 1,615 s each on 16 vCPUs (AMD EPYC).", "ωB97X-D3(BJ) relaxations and vibrations, and single points in four functionals, in PySCF (14 atoms): 213 s on 4 vCPUs (AMD EPYC).", "search over shapes, conformers and spins, with the learned potential OrbMol-v2 (27 atoms): 201 s on 16 vCPUs (AMD EPYC).", "ωB97X-D3(BJ) relaxations and vibrations, and single points in four functionals, in PySCF (27 atoms): 2,728 s on 8 vCPUs (AMD EPYC).", "search for a reaction's path, with the learned potential OrbMol-v2, 2 runs (33 atoms): 3,021 to 3,048 s each on 16 vCPUs (AMD EPYC).", "ωB97X-D3(BJ) saddle search and vibrations, and single points in four functionals, in PySCF, 2 runs (33 atoms): 3,103 to 4,371 s each on 32 vCPUs (AMD EPYC).", "ωB97X-D3(BJ) relaxation of a complex, its vibrations, and single points in four functionals, in PySCF (33 atoms): 5,558 s on 32 vCPUs (Intel Xeon)."]}